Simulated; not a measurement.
{"material": "amorphous Si₁₀As₆Te₆₂.₂Se₂₁.₈", "family": "chalcogenide glasses", "design": {"Ge": 0, "As": 6, "Sb": 0, "Si": 10, "Ga": 0, "chalcogens": {"Te": 74, "Se": 26}}, "nominal_atomic_percent": {"Si": 10, "As": 6, "Te": 62.16, "Se": 21.84}, "method": "One small cell of this glass, which a learned potential quenched from the melt. r²SCAN-D3 in the DFT code relaxed the atoms without spin, in a cell whose volume the potential had set, and HSE06 was run on the result. A gap lies between a cell's highest filled and lowest empty levels at Γ. The gap without tail states leaves about four orbitals per hundred atoms out of each band. The formation energy is from the elements' crystals, with no correction. The quench is many orders of magnitude faster than any real melt's, and the glass has no hydrogen or pores, so a deposited film may be denser or lighter. This composition may crystallise or unmix when it is really melted. In tests r²SCAN-D3 lowered the potential's resting cells by 20 to 75 meV/atom, so the potential's structures are approximate.", "check_against_measurements": "None of these values has been checked against measurements.", "atoms_in_the_cell": {"As": 6, "Se": 17, "Si": 8, "Te": 50}, "shows_crystalline_order": false, "formation_energy_ev_per_atom": -0.009, "r2scan_gap_ev": 0.632, "r2scan_gap_without_tail_states_ev": 1.043, "hse06_gap_ev": 0.955, "hse06_gap_without_tail_states_ev": 1.424, "relaxation": {"converged": true, "steps": 18, "energy_change_ev": -3.73, "largest_force_left_ev_per_angstrom": 0.058}, "structure_from_the_learned_potential": {"cubic_cell_side_angstrom": 14.118, "positions_angstrom": {"As": [[5.897, 7.122, 4.529], [9.451, 5.291, 6.516], [6.321, 10.419, 6.49], [5.275, 2.108, 11.239], [9.591, 13.547, 13.39], [3.81, 9.71, 9.001]], "Se": [[2.231, 1.334, 4.589], [3.425, 13.478, 9.415], [5.273, 0.782, 2.154], [5.485, 5.608, 10.108], [3.714, 13.533, 13.191], [10.249, 2.867, 3.154], [9.169, 1.782, 13.827], [2.107, 7.026, 1.12], [3.296, 11.993, 3.591], [12.497, 3.416, 0.067], [5.405, 14.08, 5.72], [1.721, 1.864, 0.93], [11.194, 13.63, 11.508], [7.692, 13.306, 11.821], [6.455, 9.432, 4.309], [4.093, 4.19, 2.756], [4.958, 3.005, 13.462]], "Si": [[3.378, 0.652, 11.285], [3.87, 1.265, 0.405], [2.569, 5.891, 3.032], [9.323, 13.29, 10.24], [2.231, 2.864, 2.911], [3.984, 0.042, 3.904], [4.022, 3.861, 10.208], [10.941, 2.097, 1.115]], "Te": [[4.034, 8.791, 1.269], [0.621, 9.741, 6.556], [1.248, 7.296, 7.831], [12.57, 7.442, 4.41], [9.256, 7.79, 7.426], [12.229, 0.783, 4.381], [1.084, 1.752, 11.143], [6.147, 3.945, 7.163], [9.879, 10.884, 3.884], [8.142, 4.337, 2.484], [10.3, 8.831, 1.886], [11.706, 9.097, 6.436], [8.062, 9.764, 13.574], [11.881, 3.151, 10.089], [11.566, 5.796, 0.517], [2.414, 10.389, 12.777], [12.393, 10.079, 0.544], [9.215, 12.572, 6.613], [5.904, 8.348, 8.057], [10.589, 9.052, 11.651], [13.54, 12.723, 5.66], [0.192, 11.933, 12.111], [3.675, 10.863, 6.631], [5.645, 6.267, 12.642], [0.001, 11.013, 9.465], [13.489, 7.91, 11.621], [12.074, 5.024, 6.167], [1.846, 4.418, 11.37], [13.281, 13.458, 8.304], [6.056, 6.946, 1.849], [6.718, 2.112, 5.167], [9.163, 3.423, 9.815], [12.498, 2.418, 7.487], [8.871, 0.832, 8.396], [9.005, 6.395, 4.129], [6.047, 8.938, 11.87], [9.503, 11.095, 8.965], [3.553, 3.231, 7.821], [2.221, 7.868, 11.567], [13.007, 6.72, 9.164], [9.055, 5.622, 13.455], [5.187, 11.703, 10.104], [6.439, 11.235, 1.188], [3.221, 7.395, 4.93], [13.997, 10.119, 2.823], [1.36, 12.31, 1.925], [9.588, 6.578, 10.872], [12.11, 14.052, 1.705], [8.416, 12.731, 2.438], [0.492, 4.564, 3.526]]}}, "structure_relaxed_by_dft": {"cubic_cell_side_angstrom": 14.118, "positions_angstrom": {"As": [[5.479, 7.293, 4.733], [9.542, 4.853, 6.36], [5.773, 10.749, 6.435], [5.477, 2.422, 11.093], [9.501, 13.108, 13.359], [3.173, 10.045, 8.752]], "Se": [[2.424, 1.384, 4.536], [3.42, 13.922, 9.32], [5.514, 1.085, 2.126], [5.719, 5.963, 10.222], [4.103, 13.78, 13.075], [9.845, 2.408, 3.343], [9.007, 1.287, 14.05], [2.196, 6.942, 0.825], [3.438, 12.232, 2.757], [12.411, 2.754, 0.318], [5.488, 13.864, 5.458], [2.05, 1.999, 0.817], [11.158, 13.254, 11.55], [7.7, 13.061, 11.729], [6.164, 9.556, 4.403], [4.114, 4.369, 2.898], [5.512, 3.119, 13.416]], "Si": [[3.615, 0.966, 11.255], [4.221, 1.498, 0.305], [2.45, 5.97, 2.853], [9.378, 12.873, 10.188], [2.336, 2.945, 2.892], [4.107, 0.087, 3.676], [4.174, 4.282, 10.291], [10.734, 1.613, 1.388]], "Te": [[4.104, 8.716, 1.154], [0.328, 9.941, 6.244], [1.266, 7.411, 7.417], [12.3, 7.629, 3.986], [9.151, 7.242, 7.375], [12.174, 0.768, 4.742], [1.349, 2.103, 11.142], [6.292, 3.456, 7.543], [9.587, 10.602, 4.287], [7.973, 3.995, 2.455], [10.622, 8.69, 1.951], [11.364, 8.712, 6.326], [8.422, 9.851, 13.793], [12.005, 2.827, 10.248], [11.709, 5.205, 0.639], [2.727, 10.544, 12.97], [12.469, 10.216, 0.386], [8.352, 11.8, 6.619], [5.484, 8.779, 8.146], [10.692, 9.013, 11.476], [12.467, 12.597, 6.344], [0.366, 12.039, 12.399], [2.738, 11.293, 6.353], [5.809, 6.622, 12.744], [14.008, 11.153, 9.776], [13.722, 8.428, 11.369], [12.168, 4.858, 6.284], [2.151, 4.72, 11.702], [0.097, 13.659, 8.196], [6.163, 7.091, 2.122], [6.476, 2.194, 5.193], [9.245, 2.609, 10.119], [12.752, 2.478, 7.624], [9.055, 0.484, 8.367], [8.735, 6.084, 4.129], [6.614, 9.125, 11.847], [9.492, 10.55, 9.028], [3.567, 4.041, 7.866], [2.618, 8.331, 11.367], [13.337, 6.791, 9.159], [9.298, 5.555, 13.461], [4.91, 11.834, 9.619], [6.391, 11.227, 1.059], [2.894, 7.823, 4.497], [13.949, 10.555, 2.808], [0.963, 12.961, 2.035], [9.921, 6.399, 10.912], [11.885, 13.569, 2.198], [8.292, 12.445, 2.624], [0.438, 4.52, 3.322]]}}, "run_times": ["a learned potential's quench at 0.5 K/ps in LAMMPS, 4 melts to a run, 4 runs (399 to 401 atoms): 3,768 to 8,139 s each on 4 vCPUs (AMD EPYC, Intel Xeon).", "a learned potential's quench of 6 small cells in LAMMPS (78 atoms): 182 s on 4 vCPUs (AMD EPYC).", "r²SCAN-D3 relaxation, 6 runs (77 to 83 atoms): 154 to 567 s each on 16 vCPUs (AMD EPYC).", "r²SCAN-D3 single point, 6 runs (77 to 83 atoms): 8 to 24 s each on 16 vCPUs (AMD EPYC, Intel Xeon).", "HSE06 single point, 6 runs (77 to 83 atoms): 49 to 77 s each on 16 vCPUs (Intel Xeon)."]}